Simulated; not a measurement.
{"formula": "Y4RuCl4", "space_group": "C2/c", "property": "effective masses", "method": {"name": "r²SCAN+rVV10 without spin–orbit coupling or phonons, as the bare bands' conductivity masses, averaged over each edge's carriers at 300 K", "program": "The DFT code and BoltzTraP2 26.3.1"}, "notes": ["A carrier's mass is the harmonic mean over directions.", "The distance to the next band is the least at one k-point, among the states within 0.1 eV of the edge.", "Coordinates of k are in the reciprocal axes of the conventional cell."], "caution": "Some of these results are doubtful; see the notes after them.", "structure": {"cell": {"a": 12.063, "b": 11.884, "c": 6.5, "beta": 90.32}, "sites": [["Y", "8f", 0.077, 0.1845, 0.4884], ["Y", "8f", 0.1822, 0.0773, 0.0087], ["Ru", "4e", 0, 0.9919, 0.25], ["Cl", "8f", 0.1209, 0.3035, 0.1038], ["Cl", "8f", 0.1956, 0.3845, 0.6035]], "relaxed_in": "r²SCAN+rVV10", "starting_structure": "a guess, made by putting other elements into another crystal's structure, and relaxing or resizing it with learned potentials"}, "values": {"electron_mass_mₑ": 3.0, "electron_masses_by_direction_mₑ": {"at 13° from the normal to the ab plane": 2.0, "at 13° from a": 3.8, "along b": 4.3}, "electron_density_of_states_mass_mₑ": 5.9, "effective_density_of_conduction_states_at_300_K_per_cm3": 3.6e+20, "conduction_bottom_at": "Γ", "distance_to_the_next_conduction_band_eV": 0.0, "hole_mass_mₑ": 1.8, "hole_masses_by_direction_mₑ": {"along c": 0.71, "along b": 7.2, "along a": 7.3}, "hole_density_of_states_mass_mₑ": 4.5, "effective_density_of_valence_states_at_300_K_per_cm3": 2.4e+20, "valence_top_at": "zone-boundary point k = (0.5, 0.5, 0)", "distance_to_the_next_valence_band_eV": 0.02}, "ground_state": {"method": "r²SCAN+rVV10", "program": "dft", "energy_above_hull_meV_per_atom": 0, "magnetic_order": "none"}, "notes_on_the_results": {"notes": ["The remaining notes are on the crystal's structure and ground state.", "At its size, the gap in r²SCAN+rVV10 is typically 20 to 40% too narrow, by our tests, and can be under half the real one."], "on_the_method": {"known_error": "We have no test on bands as narrow as its electrons', whose masses depend strongly on the functional, and whose real carriers often hop as small polarons."}}, "run_times": {"this_property": ["r²SCAN+rVV10 single point with band energies, 5 runs (18 atoms, 48 k-points): from 14 s (bands at 256 k-points) to 45 s (bands at 320 k-points) on 16 vCPUs, summing to 2.6 min.", "BoltzTraP2, band interpolation and Boltzmann transport (18 atoms, 9 bands, 524 irreducible k-points): 4 s on 4 vCPUs (AMD EPYC).", "Together these used 42 vCPU-minutes."]}}